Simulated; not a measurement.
{"material": "P6₃/mmc InSe(0001) on F-43m AlAs(111)A", "family": "junctions of semiconductors and insulators", "design": {"substrate": "AlAs", "film": "InSe", "fit": 1}, "method": "One abrupt interface between two stoichiometric slabs in vacuum, at 0 K, with the film strained to the substrate. Indices are on the axes of each space group's standard setting. Each crystal was relaxed beforehand in r²SCAN+rVV10 in VASP. The learned potential PET-MAD ranked its faces and endings, and with D3 chose the arrangement, and but for magnetic metals and some other magnets set the film's thinning and inner displacements and each slab's far face, which DFT holds as they are. r²SCAN+rVV10 in our DFT code (PAW, 480 eV, dipole correction) relaxed up to 6 Å on each side of the interface, and the same atoms of each slab alone, for up to three pairs of endings. The values are those of the pair with the highest work of separation less the cost of its two cuts, which is the potential's less what the bare slabs gain in DFT. Band edges are those of the unstrained bulk crystals in HSE06, plus any spin–orbit shift from r²SCAN in VASP, lined up by the atoms' potentials in each slab's middle, and followed to the interface along any field there.", "check_against_measurements": {"summary": "The valence offsets were compared with published measurements on 103 pairs, whatever face was measured, and the conduction offsets on 40, many of them derived from measured gaps. They were 0.91 and 0.93 eV off (root mean square). Half of the valence offsets were within 0.38 eV, but 19 missed by over 1 eV, and the worst by 3.9 eV. Sorted afterwards, those with a face that is said to be made neutral by a partly filled plane, or with a warning of a field, did no better than predicting no change, and those with a gap of over 6 eV were about 1.2 eV off. The work and the dipole are unchecked. About a fifth of the library was added after this comparison: most of its magnets, ordered alloys and semimetals, every crystal of over 24 atoms, and those with Pr, Nd or a noble gas.", "properties": {"valence offset": {"bar": "missed, with a mean error in a change of 0.92 eV, against a bar of 0.35 and 1.76 for predicting no change", "least_change_taken_as_resolved": "0.95 eV"}, "conduction offset": {"bar": "missed, with a mean error in a change of 0.70 eV, against a bar of 0.35 and 1.42 for predicting no change", "least_change_taken_as_resolved": "0.95 eV"}}}, "known_limit": "Our DFT code often warns that a k-mesh, which is shifted off Γ, lacks the crystal's symmetry. For 107 bulk crystals with that warning, the HSE06 gaps were within 0.1 eV of VASP's. Its effect on the slabs is untested.", "warnings": ["Nothing tests how far the two crystals would react in time, or whether this interface could be grown. Other faces, endings or oxygen contents can give very different values."], "caution": "Some of these results are doubtful; see the notes after them.", "substrate": {"formula": "AlAs", "space_group": "F-43m", "lattice_lengths_A": [5.667, 5.667, 5.667], "face": "(111)A", "cells_in_the_ending": 4, "outer_planes_before_relaxing": "Al₃, As₄ at 0.8 Å", "on_the_relaxed_bare_face": "each element's outermost atom lies at a depth of 0.0 Å for Al and 0.0 Å for As", "hse06_gap_eV": 1.98, "r2scan_rvv10_gap_without_spin_orbit_coupling_eV": 1.76, "spin_orbit_coupling_included": true, "bare_ionisation_energy_eV": 5.02, "bare_electron_affinity_eV": 3.04}, "film": {"formula": "InSe", "space_group": "P6_3/mmc", "lattice_lengths_A": [4.026, 4.026, 16.911], "face": "(0001)", "cells_in_the_ending": 1, "outer_planes_before_relaxing": "Se, In at 1.3 Å", "on_the_relaxed_bare_face": "each element's outermost atom lies at a depth of 0.0 Å for Se and 1.3 Å for In", "note": "The lattice lengths are the unstrained crystal's, and the bare levels the strained film's.", "hse06_gap_eV": 1.12, "r2scan_rvv10_gap_without_spin_orbit_coupling_eV": 0.81, "spin_orbit_coupling_included": true, "bare_ionisation_energy_eV": 5.68, "bare_electron_affinity_eV": 4.56}, "fit": "4 cells of InSe(0001) on 4 of AlAs(111)A, with [2-1-10] along [10-1], in 55.6 Å² and 104 atoms; the film is strained by −0.5% and −0.5% in the plane and +0.4% along its normal", "values": {"valence_offset_eV": -1.1, "conduction_offset_eV": -1.96, "work_of_separation_J_per_m2": 0.42, "shortest_distance_across_A": 2.78, "interface_dipole_eV": -0.44, "alignment": "staggered (type II), with the lower conduction edge in InSe and the higher valence edge in AlAs"}, "standard_errors": {"valence_offset_eV": 0.2, "conduction_offset_eV": 0.2, "interface_dipole_eV": 0.2}, "definitions": {"valence_offset_eV": "The film's valence edge less the substrate's.", "conduction_offset_eV": "The film's conduction edge less the substrate's.", "work_of_separation_J_per_m2": "The energy to part the interface into two relaxed slabs, with the film still strained.", "shortest_distance_across_A": "The shortest distance between an atom of the substrate and one of the film.", "interface_dipole_eV": "How far joining raises the film's levels against the substrate's, from where a common vacuum level puts them.", "standard_errors": "Rough allowances for tied endings, a field in a slab, charge in r²SCAN's bands or a semimetal's gap on the k-mesh. They aren't statistical, and leave out the method's own error."}, "search": ["the learned potential PET-MAD, with D3's dispersion, relaxed 32 placings of 2 pairs of endings, and has a work of separation of 0.55 J/m² for this one", "AlAs(111)A is made neutral by a partly filled outer plane, and ends, before relaxing and in 4 cells of its face, in Al₃, As₄ at 0.8 Å", "InSe ends, before relaxing and in one cell of its face, in Se, In at 1.3 Å"], "other_endings": ["in the same DFT with AlAs ending in As, Al₄ at 2.5 Å, which ranks 0.52 J/m² behind: valence offset +0.45 eV, conduction offset −0.40 eV, dipole +0.09 eV and work of separation 0.07 J/m², with a bare ionisation energy of 6.04 eV for AlAs and Se–As nearest across (its joined cell's furthest atom, of As, moved 2.46 Å; less sure, for states deep in a bare slab's gap, a rearranged joined cell and a rearranged bare slab)"], "bonding": "shortest distance across 2.78 Å (Se–Al, the film's atom first); contacts within 1.17 times their covalent radii and 0.7 Å of both atoms' shortest: Se–Al 5.4 per nm² at 2.78–2.79 Å", "structure": {"cell_A": [[8.015, 0.0, 0.0], [4.007, 6.941, 0.0], [0.0, 0.0, 60.48]], "symbols": "Al As As As As Al Al Al Al As As As As Al Al Al Al As As As As Al Al Al Al As As As As Al Al Al Al As As As As Al Al Al Al As As As As Al Al Al Al As As As As Al Al Al Se In In Se Se In In Se Se In In Se Se In In Se Se In In Se Se In In Se Se In In Se Se In In Se Se In In Se Se In In Se Se In In Se Se In In Se", "substrate_atoms": 56, "positions_from_the_learned_potential_A": [[8.01, 4.64, 7.26], [4.01, 2.32, 8.03], [6.1, 5.73, 8.26], [8.01, 2.43, 8.26], [9.92, 5.73, 8.26], [8.01, 0.01, 8.76], [2.15, 3.39, 9.15], [4.01, 0.18, 9.15], [5.86, 3.38, 9.15], [6.01, 3.47, 11.57], [4.01, 0.01, 11.57], [2.01, 3.47, 11.57], [0.0, 0.0, 11.34], [2.0, 1.16, 12.32], [4.01, 4.63, 12.32], [6.01, 1.16, 12.32], [8.01, 4.63, 12.32], [8.01, 4.63, 14.78], [6.01, 1.16, 14.78], [4.01, 4.63, 14.78], [2.0, 1.16, 14.78], [4.01, 2.31, 15.59], [6.01, 5.78, 15.59], [8.01, 2.31, 15.59], [10.02, 5.78, 15.59], [10.02, 5.78, 18.05], [8.01, 2.31, 18.05], [6.01, 5.78, 18.05], [4.01, 2.31, 18.05], [6.01, 3.47, 18.87], [4.01, 0.0, 18.87], [2.0, 3.47, 18.87], [8.01, 0.0, 18.87], [0.0, 0.0, 21.32], [2.0, 3.47, 21.32], [4.01, 0.0, 21.32], [6.01, 3.47, 21.32], [8.01, 4.63, 22.14], [6.01, 1.16, 22.14], [4.01, 4.63, 22.14], [2.0, 1.16, 22.14], [1.99, 1.15, 24.57], [4.0, 4.64, 24.57], [6.02, 1.15, 24.57], [8.01, 4.62, 24.57], [10.01, 5.78, 25.45], [8.01, 2.32, 25.45], [6.01, 5.78, 25.45], [4.01, 2.31, 25.34], [4.01, 2.31, 27.81], [5.81, 5.89, 27.88], [8.01, 2.08, 27.88], [10.21, 5.89, 27.88], [9.9, 3.53, 28.23], [8.01, 6.8, 28.23], [6.13, 3.53, 28.24], [10.01, 3.48, 53.22], [8.0, 4.63, 51.94], [8.0, 4.64, 49.14], [10.0, 3.48, 47.86], [8.0, 4.64, 44.72], [10.0, 3.48, 43.44], [10.0, 3.48, 40.65], [8.0, 4.64, 39.37], [10.0, 3.48, 36.23], [8.0, 4.64, 34.98], [8.01, 4.62, 32.19], [2.01, 3.46, 30.91], [6.0, 3.48, 53.22], [3.99, 4.63, 51.94], [3.99, 4.64, 49.14], [5.99, 3.48, 47.86], [3.99, 4.64, 44.72], [5.99, 3.48, 43.44], [5.99, 3.48, 40.65], [3.99, 4.64, 39.37], [5.99, 3.48, 36.23], [3.99, 4.64, 34.97], [4.0, 4.71, 32.17], [6.0, 3.46, 30.91], [4.0, 0.01, 53.22], [1.99, 1.16, 51.94], [1.99, 1.17, 49.14], [3.99, 0.01, 47.86], [1.98, 1.17, 44.72], [3.99, 0.01, 43.44], [3.99, 0.01, 40.65], [1.99, 1.17, 39.37], [3.99, 0.01, 36.23], [1.98, 1.17, 34.97], [1.93, 1.1, 32.17], [4.01, 0.0, 30.91], [8.0, 0.01, 53.22], [6.0, 1.16, 51.94], [5.99, 1.17, 49.14], [8.0, 0.01, 47.86], [5.99, 1.17, 44.72], [8.0, 0.01, 43.44], [8.0, 0.01, 40.65], [5.99, 1.17, 39.37], [8.0, 0.01, 36.23], [5.99, 1.17, 34.97], [6.08, 1.11, 32.17], [12.02, 6.93, 30.77]], "relaxed_positions_A": [[8.01, 4.64, 7.26], [4.01, 2.32, 8.03], [6.1, 5.73, 8.26], [8.01, 2.43, 8.26], [9.92, 5.73, 8.26], [8.01, 0.01, 8.76], [2.15, 3.39, 9.15], [4.01, 0.18, 9.15], [5.86, 3.38, 9.15], [6.01, 3.47, 11.57], [4.01, 0.01, 11.57], [2.01, 3.47, 11.57], [0.0, 0.0, 11.34], [2.0, 1.16, 12.32], [4.01, 4.63, 12.32], [6.01, 1.16, 12.32], [8.01, 4.63, 12.32], [8.01, 4.63, 14.78], [6.01, 1.16, 14.78], [4.01, 4.63, 14.78], [2.0, 1.16, 14.78], [4.01, 2.31, 15.59], [6.01, 5.78, 15.59], [8.01, 2.31, 15.59], [10.02, 5.78, 15.59], [10.02, 5.78, 18.05], [8.01, 2.31, 18.05], [6.01, 5.78, 18.05], [4.01, 2.31, 18.05], [6.01, 3.47, 18.87], [4.01, 0.0, 18.87], [2.0, 3.47, 18.87], [8.01, 0.0, 18.87], [0.0, 0.0, 21.32], [2.0, 3.47, 21.32], [4.01, 0.0, 21.32], [6.01, 3.47, 21.32], [8.01, 4.63, 22.14], [6.01, 1.16, 22.14], [4.01, 4.63, 22.14], [2.0, 1.16, 22.14], [1.99, 1.15, 24.59], [4.01, 4.64, 24.59], [6.02, 1.15, 24.59], [8.02, 4.63, 24.6], [10.03, 5.79, 25.46], [8.02, 2.31, 25.46], [6.01, 5.79, 25.46], [4.01, 2.31, 25.36], [4.0, 2.31, 27.85], [5.8, 5.9, 27.92], [8.01, 2.07, 27.92], [10.26, 5.92, 27.93], [9.89, 3.56, 28.15], [8.03, 6.78, 28.15], [6.14, 3.55, 28.15], [10.03, 3.47, 53.21], [8.02, 4.63, 51.93], [8.02, 4.63, 49.13], [10.02, 3.48, 47.86], [8.02, 4.63, 44.71], [10.02, 3.48, 43.44], [10.02, 3.48, 40.65], [8.02, 4.63, 39.37], [10.02, 3.48, 36.23], [8.02, 4.63, 34.97], [8.02, 4.63, 32.18], [2.01, 3.47, 30.93], [6.02, 3.47, 53.21], [4.02, 4.63, 51.93], [4.01, 4.63, 49.13], [6.02, 3.48, 47.86], [4.01, 4.63, 44.71], [6.01, 3.48, 43.44], [6.02, 3.48, 40.65], [4.01, 4.63, 39.37], [6.02, 3.48, 36.23], [4.01, 4.64, 34.95], [4.01, 4.72, 32.15], [6.01, 3.47, 30.93], [4.02, -0.0, 53.21], [2.01, 1.15, 51.93], [2.01, 1.16, 49.13], [4.01, 0.01, 47.86], [2.01, 1.16, 44.71], [4.01, 0.01, 43.44], [4.01, 0.0, 40.65], [2.01, 1.16, 39.37], [4.01, 0.01, 36.23], [2.01, 1.16, 34.95], [1.92, 1.11, 32.15], [4.01, 0.01, 30.93], [8.03, -0.0, 53.21], [6.02, 1.15, 51.93], [6.02, 1.16, 49.13], [8.02, 0.01, 47.86], [6.01, 1.16, 44.71], [8.02, 0.01, 43.44], [8.02, 0.0, 40.65], [6.02, 1.16, 39.37], [8.02, 0.01, 36.23], [6.02, 1.16, 34.95], [6.09, 1.11, 32.16], [12.02, 6.94, 30.74]], "largest_force_eV_per_A": 0.014}, "notes_on_the_results": {"warnings": ["AlAs's bare levels, and so the dipole, are those of its partly filled plane, and may be far from a real surface's. So may the line-up, where the crystals hardly bond.", "In r²SCAN's narrower gaps the two crystals' bands overlap, so charge that passes between them may make the offsets too small."]}, "run_times": ["structure search with the learned potential PET-MAD and D3 (104 atoms): 211 s on 16 vCPUs (Intel Xeon).", "r²SCAN+rVV10 potentials and edges of a bulk crystal in our DFT code, 2 runs (2 to 8 atoms): 4 to 8 s each on 16 vCPUs (AMD EPYC, Intel Xeon).", "HSE06 band edges of a bulk crystal in our DFT code, 2 runs (2 to 8 atoms): 6 to 14 s each on 16 vCPUs (AMD EPYC, Intel Xeon).", "r²SCAN+rVV10 relaxation of a slab in our DFT code, 6 runs (48 to 104 atoms): 31 to 903 s each on 16 vCPUs (Intel Xeon).", "r²SCAN+rVV10 single point of a slab in our DFT code, 5 runs (48 to 104 atoms): 33 to 462 s each on 16 vCPUs (AMD EPYC, Intel Xeon)."]}